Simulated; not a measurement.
{"material": "Pca2₁ ZrO₂(100) on P2₁ HfZrO₄(001) [ferroelectric hafnia (100)]", "family": "junctions of semiconductors and insulators", "design": {"substrate": "HfZrO4 P2_1", "film": "ZrO2 Pca2_1", "fit": 1}, "method": "One abrupt interface between two stoichiometric slabs in vacuum, at 0 K, with the film strained to the substrate. Indices are on the axes of each space group's standard setting. Each crystal was relaxed beforehand in r²SCAN+rVV10 in VASP. The learned potential PET-MAD ranked its faces and endings, and with D3 chose the arrangement, and but for magnetic metals and some other magnets set the film's thinning and inner displacements and each slab's far face, which DFT holds as they are. r²SCAN+rVV10 in our DFT code (PAW, 480 eV, dipole correction) relaxed up to 6 Å on each side of the interface, and the same atoms of each slab alone, for up to three pairs of endings. The values are those of the pair with the highest work of separation less the cost of its two cuts, which is the potential's less what the bare slabs gain in DFT. Band edges are those of the unstrained bulk crystals in HSE06, plus any spin–orbit shift from r²SCAN in VASP, lined up by the atoms' potentials in each slab's middle, and followed to the interface along any field there.", "check_against_measurements": {"summary": "The valence offsets were compared with published measurements on 103 pairs, whatever face was measured, and the conduction offsets on 40, many of them derived from measured gaps. They were 0.91 and 0.93 eV off (root mean square). Half of the valence offsets were within 0.38 eV, but 19 missed by over 1 eV, and the worst by 3.9 eV. Sorted afterwards, those with a face that is said to be made neutral by a partly filled plane, or with a warning of a field, did no better than predicting no change, and those with a gap of over 6 eV were about 1.2 eV off. The work and the dipole are unchecked. About a fifth of the library was added after this comparison: most of its magnets, ordered alloys and semimetals, every crystal of over 24 atoms, and those with Pr, Nd or a noble gas.", "properties": {"valence offset": {"bar": "missed, with a mean error in a change of 0.92 eV, against a bar of 0.35 and 1.76 for predicting no change", "least_change_taken_as_resolved": "0.95 eV"}, "conduction offset": {"bar": "missed, with a mean error in a change of 0.70 eV, against a bar of 0.35 and 1.42 for predicting no change", "least_change_taken_as_resolved": "0.95 eV"}}}, "warnings": ["Under this face, HfZrO₄'s ordered cell has planes with unlike shares of Hf and Zr, where a random alloy's are alike. So its bare levels and the values belong to this ordering and ending, and needn't be the alloy's.", "HfZrO₄ is a small ordered cell, which stands for a crystal whose mixed atoms are usually disordered. Its gap and band edges may differ from a random one's by a few tenths of an eV.", "Nothing tests how far the two crystals would react in time, or whether this interface could be grown. Other faces, endings or oxygen contents can give very different values."], "caution": "Some of these results are doubtful; see the notes after them.", "substrate": {"formula": "HfZrO4", "space_group": "P2_1", "lattice_lengths_A": [5.039, 5.06, 5.247], "face": "(001)", "cells_in_the_ending": 1, "outer_planes_before_relaxing": "O, O at 0.5 Å, Hf at 1.0 Å, Hf at 1.4 Å (the cut goes through a plane of O₂, and leaves it partly filled, with O)", "on_the_relaxed_bare_face": "each element's outermost atom lies at a depth of 0.0 Å for O, 0.9 Å for Hf and 3.5 Å for Zr", "hse06_gap_eV": 5.72, "r2scan_rvv10_gap_without_spin_orbit_coupling_eV": 4.6, "spin_orbit_coupling_included": true, "bare_ionisation_energy_eV": 8.74, "bare_electron_affinity_eV": 3.02}, "film": {"formula": "ZrO2", "space_group": "Pca2_1", "lattice_lengths_A": [5.272, 5.064, 5.085], "face": "(100)", "cells_in_the_ending": 1, "outer_planes_before_relaxing": "O, O at 0.5 Å, Zr at 1.1 Å, Zr at 1.4 Å (the cut goes through a plane of O₂, and leaves it partly filled, with O)", "on_the_relaxed_bare_face": "each element's outermost atom lies at a depth of 0.0 Å for O and 0.9 Å for Zr", "note": "The lattice lengths are the unstrained crystal's, and the bare levels the strained film's.", "hse06_gap_eV": 5.5, "r2scan_rvv10_gap_without_spin_orbit_coupling_eV": 4.39, "spin_orbit_coupling_included": true, "bare_ionisation_energy_eV": 8.54, "bare_electron_affinity_eV": 3.04}, "fit": "1 cell of ZrO₂(100) on 1 of HfZrO₄(001), with [010] along [100], in 25.5 Å² and 90 atoms; the film is strained by −0.5% and −0.5% in the plane and +0.5% along its normal", "values": {"valence_offset_eV": 0.06, "conduction_offset_eV": -0.16, "work_of_separation_J_per_m2": 3.73, "shortest_distance_across_A": 2.13, "interface_dipole_eV": -0.14, "alignment": "between types I and II, as the two valence edges are nearly level"}, "standard_errors": {"work_of_separation_J_per_m2": 0.05, "interface_dipole_eV": 0.08, "shortest_distance_across_A": 0.01}, "definitions": {"valence_offset_eV": "The film's valence edge less the substrate's.", "conduction_offset_eV": "The film's conduction edge less the substrate's.", "work_of_separation_J_per_m2": "The energy to part the interface into two relaxed slabs, with the film still strained.", "shortest_distance_across_A": "The shortest distance between an atom of the substrate and one of the film.", "interface_dipole_eV": "How far joining raises the film's levels against the substrate's, from where a common vacuum level puts them.", "standard_errors": "Rough allowances for tied endings, a field in a slab, charge in r²SCAN's bands or a semimetal's gap on the k-mesh. They aren't statistical, and leave out the method's own error."}, "search": ["the learned potential PET-MAD, with D3's dispersion, relaxed 64 placings of 2 pairs of endings, and has a work of separation of 3.68 J/m² for this one", "HfZrO₄ ends, before relaxing and in one cell of its face, in O, O at 0.5 Å, Hf at 1.0 Å, Hf at 1.4 Å (the cut goes through a plane of O₂, and leaves it partly filled, with O)", "ZrO₂ ends, before relaxing and in one cell of its face, in O, O at 0.5 Å, Zr at 1.1 Å, Zr at 1.4 Å (the cut goes through a plane of O₂, and leaves it partly filled, with O)", "HfZrO₄'s indices are on its ordered cell's axes, and its (001) is the (100) face of its parent ferroelectric hafnia"], "other_endings": ["in the same DFT with HfZrO₄ ending in O, O at 0.5 Å, Zr at 1.1 Å, Zr at 1.4 Å (the cut goes through a plane of O₂, and leaves it partly filled, with O), which ranks 0.09 J/m² behind: valence offset +0.07 eV, conduction offset −0.15 eV, dipole +0.03 eV and work of separation 3.63 J/m², with a bare ionisation energy of 8.58 eV for HfZrO₄ and Zr–O nearest across (its joined cell's furthest atom, of O, moved 0.02 Å)", "another pair of endings ties with the first, in this ranking or in the potential's alone, so its values could have come first"], "bonding": "shortest distance across 2.13 Å (O–Hf, the film's atom first); contacts within 1.17 times their covalent radii and 0.7 Å of both atoms' shortest: O–Hf 11.8 per nm² at 2.13–2.23 Å, Zr–O 11.8 per nm² at 2.15–2.25 Å", "structure": {"cell_A": [[5.039, 0.0, 0.0], [0.0, 5.06, 0.0], [0.0, 0.0, 53.76]], "symbols": "O O Zr Zr O O O O Hf Hf O O O O Zr Zr O O O O Hf Hf O O O O Zr Zr O O O O Hf Hf O O O O Zr Zr O O O O Hf Hf O O O O Zr Zr O O O O Zr Zr O O O O Zr Zr O O O O Zr Zr O O O O Zr Zr O O O O Zr Zr O O O O Zr Zr O O", "substrate_atoms": 48, "positions_from_the_learned_potential_A": [[5.01, 1.25, 7.36], [2.55, 3.94, 7.54], [3.82, 2.53, 8.32], [1.22, 0.05, 8.47], [2.29, 1.61, 9.17], [4.96, 3.79, 9.44], [4.92, 1.27, 9.97], [2.31, 4.19, 10.29], [1.2, 2.53, 10.9], [3.86, 0.02, 11.21], [2.83, 1.75, 11.79], [0.19, 3.79, 12.2], [0.18, 1.27, 12.52], [2.89, 4.36, 13.0], [3.86, 2.51, 13.53], [1.18, 5.04, 13.86], [2.14, 1.83, 14.39], [4.84, 3.78, 14.94], [4.83, 1.25, 15.11], [2.17, 4.34, 15.63], [1.16, 2.52, 16.15], [3.87, 5.05, 16.49], [2.86, 1.8, 17.01], [0.2, 3.78, 17.54], [0.19, 1.25, 17.71], [2.9, 4.36, 18.25], [3.86, 2.51, 18.78], [1.18, 5.04, 19.11], [2.14, 1.83, 19.64], [4.84, 3.78, 20.18], [4.83, 1.25, 20.35], [2.17, 4.34, 20.88], [1.16, 2.52, 21.4], [3.87, 5.05, 21.74], [2.86, 1.8, 22.26], [0.2, 3.78, 22.78], [0.19, 1.25, 22.96], [2.89, 4.35, 23.49], [3.86, 2.51, 24.03], [1.18, 5.04, 24.36], [2.15, 1.82, 24.89], [4.85, 3.78, 25.43], [4.84, 1.25, 25.61], [2.18, 4.33, 26.13], [1.16, 2.52, 26.65], [3.87, 5.05, 26.99], [2.85, 1.8, 27.52], [0.19, 3.78, 28.03], [0.02, 3.77, 46.4], [2.49, 1.4, 46.22], [1.21, 5.05, 45.44], [3.81, 2.58, 45.28], [2.73, 4.13, 44.58], [0.1, 1.27, 44.32], [0.11, 3.8, 43.79], [2.75, 1.68, 43.46], [3.83, 5.05, 42.84], [1.17, 2.54, 42.54], [2.18, 4.3, 41.95], [4.85, 1.27, 41.53], [4.84, 3.8, 41.21], [2.15, 1.82, 40.74], [1.16, 5.05, 40.2], [3.86, 2.52, 39.87], [2.87, 4.35, 39.33], [0.19, 1.25, 38.8], [0.19, 3.79, 38.61], [2.87, 1.82, 38.09], [3.86, 5.05, 37.55], [1.16, 2.52, 37.22], [2.15, 4.35, 36.68], [4.83, 1.26, 36.15], [4.83, 3.79, 35.96], [2.15, 1.82, 35.43], [1.16, 5.05, 34.9], [3.86, 2.52, 34.57], [2.87, 4.35, 34.03], [0.19, 1.26, 33.51], [0.19, 3.79, 33.32], [2.87, 1.82, 32.79], [3.86, 5.04, 32.25], [1.16, 2.51, 31.93], [2.15, 4.35, 31.39], [4.84, 1.25, 30.86], [4.84, 3.78, 30.68], [2.15, 1.82, 30.15], [1.17, 5.04, 29.61], [3.86, 2.51, 29.28], [2.88, 4.35, 28.75], [0.19, 1.26, 28.22]], "relaxed_positions_A": [[5.01, 1.25, 7.36], [2.55, 3.94, 7.54], [3.82, 2.53, 8.32], [1.22, 0.05, 8.47], [2.29, 1.61, 9.17], [4.96, 3.79, 9.44], [4.92, 1.27, 9.97], [2.31, 4.19, 10.29], [1.2, 2.53, 10.9], [3.86, 0.02, 11.21], [2.83, 1.75, 11.79], [0.19, 3.79, 12.2], [0.18, 1.27, 12.52], [2.89, 4.36, 13.0], [3.86, 2.51, 13.53], [1.18, 5.04, 13.86], [2.14, 1.83, 14.39], [4.84, 3.78, 14.94], [4.83, 1.25, 15.11], [2.17, 4.34, 15.63], [1.16, 2.52, 16.15], [3.87, 5.05, 16.49], [2.86, 1.8, 17.01], [0.2, 3.78, 17.54], [0.19, 1.25, 17.71], [2.9, 4.36, 18.25], [3.86, 2.51, 18.78], [1.18, 5.04, 19.11], [2.14, 1.83, 19.64], [4.84, 3.78, 20.18], [4.83, 1.25, 20.35], [2.17, 4.34, 20.88], [1.16, 2.52, 21.4], [3.87, 5.05, 21.74], [2.86, 1.8, 22.26], [0.2, 3.78, 22.79], [0.19, 1.25, 22.96], [2.89, 4.36, 23.5], [3.86, 2.51, 24.03], [1.18, 5.04, 24.36], [2.14, 1.83, 24.89], [4.84, 3.78, 25.43], [4.84, 1.25, 25.61], [2.17, 4.33, 26.13], [1.17, 2.52, 26.65], [3.87, 5.05, 26.99], [2.86, 1.8, 27.51], [0.2, 3.78, 28.03], [0.02, 3.77, 46.4], [2.49, 1.4, 46.22], [1.21, 5.05, 45.45], [3.81, 2.58, 45.29], [2.73, 4.13, 44.59], [0.1, 1.27, 44.32], [0.11, 3.8, 43.8], [2.75, 1.68, 43.46], [3.83, 5.05, 42.84], [1.18, 2.54, 42.55], [2.19, 4.3, 41.96], [4.85, 1.26, 41.53], [4.85, 3.8, 41.21], [2.16, 1.82, 40.74], [1.17, 5.05, 40.2], [3.86, 2.51, 39.87], [2.87, 4.35, 39.34], [0.19, 1.25, 38.81], [0.19, 3.78, 38.62], [2.87, 1.82, 38.09], [3.86, 5.04, 37.55], [1.17, 2.51, 37.22], [2.16, 4.35, 36.69], [4.84, 1.26, 36.16], [4.84, 3.79, 35.97], [2.16, 1.82, 35.44], [1.17, 5.05, 34.9], [3.86, 2.51, 34.57], [2.87, 4.35, 34.04], [0.19, 1.25, 33.51], [0.19, 3.78, 33.32], [2.87, 1.82, 32.79], [3.86, 5.04, 32.26], [1.17, 2.51, 31.93], [2.16, 4.35, 31.4], [4.84, 1.25, 30.86], [4.84, 3.78, 30.68], [2.15, 1.83, 30.15], [1.17, 5.04, 29.61], [3.86, 2.51, 29.28], [2.89, 4.36, 28.76], [0.19, 1.25, 28.22]], "largest_force_eV_per_A": 0.028}, "notes_on_the_results": {"warnings": ["HfZrO₄'s bare levels, and so the dipole, are those of its partly filled plane, and may be far from a real surface's. So may the line-up, where the crystals hardly bond.", "ZrO₂'s bare levels, and so the dipole, are those of its partly filled plane, and may be far from a real surface's. So may the line-up, where the crystals hardly bond."]}, "run_times": ["structure search with the learned potential PET-MAD and D3 (90 atoms): 246 s on 16 vCPUs (AMD EPYC).", "r²SCAN+rVV10 potentials and edges of a bulk crystal in our DFT code, 2 runs (12 atoms): 8 to 9 s each on 16 vCPUs (AMD EPYC, Intel Xeon).", "HSE06 band edges of a bulk crystal in our DFT code, 2 runs (12 atoms): 8 to 15 s each on 16 vCPUs (AMD EPYC, Intel Xeon).", "r²SCAN+rVV10 relaxation of a slab in our DFT code, 5 runs (42 to 90 atoms): 36 to 125 s each on 16 vCPUs (AMD EPYC).", "r²SCAN+rVV10 single point of a slab in our DFT code, 5 runs (42 to 90 atoms): 12 to 86 s each on 16 vCPUs (AMD EPYC)."]}